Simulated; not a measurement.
{"series": "Guests on Se's site in Ge4Se3S (P-1)", "what_changes": "the guest", "about": "These values are gathered from the members' own records, and the series may have further members that aren't given here. A pair of members is compared in the methods that have both. The methods disagree on it if two put it in opposite orders, each by more than any stated margin, and it's otherwise too close to tell if one is within that margin. Signs are counted likewise. A percentage is null where the mean size is within the margin. Agreement between methods doesn't show that they're right.", "quantities": [{"quantity": "the donor level, at which it stops being positive, in eV below the conduction-band bottom", "methods_and_checks": ["Each member is one guest atom in a supercell at one k-point, corrected for the cell's size, and usually by a larger cell in r²SCAN, which in narrow gaps has four. With VASP its structures were searched for in PBEsol and relaxed in r²SCAN, with rVV10 where that is named. The hybrids HSE06 and DD-RSH-CAM, in our DFT code, start mainly from those and from each other's, and r²SCAN's levels are set against HSE06's band edges, so the three aren't independent. Spin–orbit coupling is left out. Where an element has several sites, members may be on different ones. A value that isn't settled is left out, and the members' own records have further doubts. On 104 measured levels r²SCAN was 14% of the gap off on average, which passed our mark. It missed on 3d metals on a site and in Ge. On 105 measured levels HSE06 was 13% of the gap off on average, which passed our mark. It missed on 3d metals on a site, on interstitials and in Ge. On 98 measured levels DD-RSH-CAM was 16% of the gap off on average, which passed our mark. It missed on 3d metals on a site, on interstitials, in Ge, on single acceptors, on interstitial hydrogen and on 3d metals. The tests of the method as it's run here weren't blind: the calculation, and our rules for which values count, were refined after results on those cases had been seen, though nothing was fitted to them. In earlier blind tests against measurement, all three passed our mark on hydrogen and missed it on single donors, and r²SCAN passed it on 3d metals and missed it on single acceptors. A level in the gap is never negative, so the tally of signs says nothing here."], "members": [{"member": "H", "note": "It is (+1/−1) in each method.", "r²SCAN+rVV10": 0.9, "HSE06": 0.84, "DD-RSH-CAM": 0.78}, {"member": "B", "note": "It is (+1/−1) in each method.", "r²SCAN+rVV10": 1.09, "HSE06": 0.91, "DD-RSH-CAM": 0.9}, {"member": "C", "note": "None is counted, though there may be one, in each method."}, {"member": "N", "note": "None is counted, though there may be one, in each method."}, {"member": "O", "note": "None is counted, though there may be one, in each method."}, {"member": "F", "note": "It is (+1/−1) in each method.", "r²SCAN+rVV10": 0.62, "HSE06": 0.5, "DD-RSH-CAM": 0.47}, {"member": "Si", "note": "It is (+2/0) in each method.", "r²SCAN+rVV10": 1.24, "HSE06": 1.14, "DD-RSH-CAM": 1.1}, {"member": "P", "note": "It is (+1/−1) in HSE06 and DD-RSH-CAM. None was found in r²SCAN+rVV10.", "HSE06": 1.4, "DD-RSH-CAM": 1.35}, {"member": "Cl", "note": "It is (+1/−1) in each method.", "r²SCAN+rVV10": 0.21, "HSE06": 0.17, "DD-RSH-CAM": 0.13}, {"member": "As", "note": "None was found in each method."}, {"member": "Br", "note": "It is (+1/−1) in each method.", "r²SCAN+rVV10": 0.12, "HSE06": 0.08, "DD-RSH-CAM": 0.05}, {"member": "Sn", "note": "It is (+2/0) in each method.", "r²SCAN+rVV10": 1.18, "HSE06": 1.14, "DD-RSH-CAM": 1.07}, {"member": "Sb", "note": "None is counted, though there may be one, in each method."}, {"member": "Te", "note": "None was found in each method."}, {"member": "I", "note": "It is (+1/−1) in each method.", "r²SCAN+rVV10": 0.18, "HSE06": 0.14, "DD-RSH-CAM": 0.11}, {"member": "Bi", "note": "A spread carrier makes it less sure in HSE06 and DD-RSH-CAM. None is counted, though there may be one, in r²SCAN+rVV10.", "HSE06": 1.2, "DD-RSH-CAM": 1.11}], "agreement": {"margin": 0.05, "all methods": {"on_each_member's_sign": {"agree": 9, "disagree": 0, "too_close_to_tell": 1}, "on_each_pair's_order": {"agree": 41, "disagree": 0, "too_close_to_tell": 4}}, "DD-RSH-CAM against HSE06": {"on_each_member's_sign": {"agree": 9, "disagree": 0, "too_close_to_tell": 1}, "on_each_pair's_order": {"agree": 41, "disagree": 0, "too_close_to_tell": 4}, "mean_difference": -0.045, "mean_absolute_difference_as_percent_of_the_mean_size": 6.0, "mean_absolute_difference_in_changes_between_members_as_percent_of_their_mean_size": 4.6}, "r²SCAN+rVV10 against HSE06": {"on_each_member's_sign": {"agree": 8, "disagree": 0}, "on_each_pair's_order": {"agree": 26, "disagree": 0, "too_close_to_tell": 2}, "mean_difference": 0.0775, "mean_absolute_difference_as_percent_of_the_mean_size": 12.6, "mean_absolute_difference_in_changes_between_members_as_percent_of_their_mean_size": 10.5}}}, {"quantity": "the acceptor level, at which it turns negative, in eV above the valence-band top", "methods_and_checks": ["Each member is one guest atom in a supercell at one k-point, corrected for the cell's size, and usually by a larger cell in r²SCAN, which in narrow gaps has four. With VASP its structures were searched for in PBEsol and relaxed in r²SCAN, with rVV10 where that is named. The hybrids HSE06 and DD-RSH-CAM, in our DFT code, start mainly from those and from each other's, and r²SCAN's levels are set against HSE06's band edges, so the three aren't independent. Spin–orbit coupling is left out. Where an element has several sites, members may be on different ones. A value that isn't settled is left out, and the members' own records have further doubts. On 104 measured levels r²SCAN was 14% of the gap off on average, which passed our mark. It missed on 3d metals on a site and in Ge. On 105 measured levels HSE06 was 13% of the gap off on average, which passed our mark. It missed on 3d metals on a site, on interstitials and in Ge. On 98 measured levels DD-RSH-CAM was 16% of the gap off on average, which passed our mark. It missed on 3d metals on a site, on interstitials, in Ge, on single acceptors, on interstitial hydrogen and on 3d metals. The tests of the method as it's run here weren't blind: the calculation, and our rules for which values count, were refined after results on those cases had been seen, though nothing was fitted to them. In earlier blind tests against measurement, all three passed our mark on hydrogen and missed it on single donors, and r²SCAN passed it on 3d metals and missed it on single acceptors. A level in the gap is never negative, so the tally of signs says nothing here."], "members": [{"member": "H", "note": "It is (+1/−1) in each method.", "r²SCAN+rVV10": 0.56, "HSE06": 0.63, "DD-RSH-CAM": 0.63}, {"member": "B", "note": "It is (+1/−1) in each method.", "r²SCAN+rVV10": 0.37, "HSE06": 0.55, "DD-RSH-CAM": 0.51}, {"member": "C", "note": "A spread carrier makes it less sure in HSE06 and DD-RSH-CAM.", "r²SCAN+rVV10": 0.25, "HSE06": 0.24, "DD-RSH-CAM": 0.19}, {"member": "N", "note": "It rests on a trapped carrier's orbital in r²SCAN+rVV10.", "r²SCAN+rVV10": 0.16, "HSE06": 0.11, "DD-RSH-CAM": 0.16}, {"member": "O", "note": "It is (0/−2) in HSE06 and DD-RSH-CAM. None is counted, though there may be one, in r²SCAN+rVV10.", "HSE06": 1.42, "DD-RSH-CAM": 1.37}, {"member": "F", "note": "It is (+1/−1) in each method.", "r²SCAN+rVV10": 0.84, "HSE06": 0.96, "DD-RSH-CAM": 0.94}, {"member": "Si", "note": "It is (0/−2) in r²SCAN+rVV10.", "r²SCAN+rVV10": 0.52, "HSE06": 0.58, "DD-RSH-CAM": 0.59}, {"member": "P", "note": "It is (+1/−1) in HSE06 and DD-RSH-CAM. A hydrogen-like model gives it in r²SCAN+rVV10.", "r²SCAN+rVV10": 0.04, "HSE06": 0.07, "DD-RSH-CAM": 0.06}, {"member": "Cl", "note": "It is (+1/−1) in each method.", "r²SCAN+rVV10": 1.25, "HSE06": 1.29, "DD-RSH-CAM": 1.28}, {"member": "As", "note": "It is probably shallower than is given in r²SCAN+rVV10. A spread carrier makes it less sure in HSE06 and DD-RSH-CAM.", "r²SCAN+rVV10": 0.06, "HSE06": 0.19, "DD-RSH-CAM": 0.22}, {"member": "Br", "note": "It is (+1/−1) in each method.", "r²SCAN+rVV10": 1.33, "HSE06": 1.39, "DD-RSH-CAM": 1.36}, {"member": "Sn", "r²SCAN+rVV10": 0.75, "HSE06": 0.82, "DD-RSH-CAM": 0.82}, {"member": "Sb", "note": "A spread carrier makes it less sure in HSE06 and DD-RSH-CAM.", "r²SCAN+rVV10": 0.21, "HSE06": 0.36, "DD-RSH-CAM": 0.38}, {"member": "Te", "note": "None was found in each method."}, {"member": "I", "note": "It is (+1/−1) in each method.", "r²SCAN+rVV10": 1.28, "HSE06": 1.33, "DD-RSH-CAM": 1.31}, {"member": "Bi", "note": "A spread carrier makes it less sure in HSE06 and DD-RSH-CAM.", "r²SCAN+rVV10": 0.32, "HSE06": 0.48, "DD-RSH-CAM": 0.49}], "agreement": {"margin": 0.05, "all methods": {"on_each_member's_sign": {"agree": 14, "disagree": 0, "too_close_to_tell": 1}, "on_each_pair's_order": {"agree": 92, "disagree": 1, "too_close_to_tell": 12}}, "DD-RSH-CAM against HSE06": {"on_each_member's_sign": {"agree": 15, "disagree": 0}, "on_each_pair's_order": {"agree": 96, "disagree": 0, "too_close_to_tell": 9}, "mean_difference": -0.00733, "mean_absolute_difference_as_percent_of_the_mean_size": 3.4, "mean_absolute_difference_in_changes_between_members_as_percent_of_their_mean_size": 6.0}, "r²SCAN+rVV10 against HSE06": {"on_each_member's_sign": {"agree": 13, "disagree": 0, "too_close_to_tell": 1}, "on_each_pair's_order": {"agree": 80, "disagree": 1, "too_close_to_tell": 10}, "mean_difference": -0.0757, "mean_absolute_difference_as_percent_of_the_mean_size": 13.1, "mean_absolute_difference_in_changes_between_members_as_percent_of_their_mean_size": 14.4}}}, {"quantity": "formation energy from the elements at 0 K, with the Fermi level in mid-gap, in eV", "methods_and_checks": ["The guest comes from its element at 0 K, and any atom that it replaces returns to its own, so no compound limits their chemical potentials. The Fermi level is in the middle of HSE06's gap, and each method has its own lowest charge there. The elements have r²SCAN's structures and magnetic orders in each method, but for weak moments and moves worth under 0.05 eV, and any change that r²SCAN found in a larger supercell is added in each. Unless it's noted otherwise, the r²SCAN and rev-vdW-DF2 values are VASP's, shifted by our DFT code's difference from it on single points in r²SCAN. The HSE06 value comes from the same code and supercells as its levels, with no dispersion forces. The rev-vdW-DF2 value comes from single points in VASP on r²SCAN's structures and spins, at each charge within 0.5 eV of the lowest in r²SCAN. HSE06's and rev-vdW-DF2's formation energies haven't been checked against measurements."], "members": [{"member": "H", "r²SCAN+rVV10": 1.92, "HSE06": 1.89, "rev-vdW-DF2": 2.08}, {"member": "B", "note": "The charge in mid-gap is −2 in r²SCAN+rVV10, −2 in HSE06, −1 in rev-vdW-DF2.", "r²SCAN+rVV10": 3.22, "HSE06": 3.4, "rev-vdW-DF2": 3.27}, {"member": "C", "r²SCAN+rVV10": 3.14, "HSE06": 3.32, "rev-vdW-DF2": 3.26}, {"member": "N", "r²SCAN+rVV10": 1.32, "HSE06": 1.57, "rev-vdW-DF2": 1.43}, {"member": "O", "r²SCAN+rVV10": -1.3, "HSE06": -1.15, "rev-vdW-DF2": -1.35}, {"member": "F", "r²SCAN+rVV10": -1.51, "HSE06": -1.54, "rev-vdW-DF2": -1.56}, {"member": "Si", "r²SCAN+rVV10": 2.22, "HSE06": 2.36, "rev-vdW-DF2": 2.25}, {"member": "P", "r²SCAN+rVV10": 0.82, "HSE06": 0.87, "rev-vdW-DF2": 0.84}, {"member": "Cl", "r²SCAN+rVV10": -0.16, "HSE06": 0.02, "rev-vdW-DF2": -0.31}, {"member": "As", "r²SCAN+rVV10": 0.86, "HSE06": 0.9, "rev-vdW-DF2": 0.85}, {"member": "Br", "r²SCAN+rVV10": 0.38, "HSE06": 0.34, "rev-vdW-DF2": 0.24}, {"member": "Sn", "r²SCAN+rVV10": 2.17, "HSE06": 2.23, "rev-vdW-DF2": 2.0}, {"member": "Sb", "r²SCAN+rVV10": 1.33, "HSE06": 1.34, "rev-vdW-DF2": 1.32}, {"member": "Te", "r²SCAN+rVV10": 0.56, "HSE06": 0.52, "rev-vdW-DF2": 0.53}, {"member": "I", "r²SCAN+rVV10": 0.98, "HSE06": 0.92, "rev-vdW-DF2": 0.8}, {"member": "Bi", "r²SCAN+rVV10": 1.71, "HSE06": 1.75, "rev-vdW-DF2": 1.65}], "agreement": {"margin": 0.1, "all methods": {"on_each_member's_sign": {"agree": 15, "disagree": 0, "too_close_to_tell": 1}, "on_each_pair's_order": {"agree": 113, "disagree": 0, "too_close_to_tell": 7}}, "HSE06 against r²SCAN+rVV10": {"on_each_member's_sign": {"agree": 15, "disagree": 0, "too_close_to_tell": 1}, "on_each_pair's_order": {"agree": 114, "disagree": 0, "too_close_to_tell": 6}, "mean_difference": 0.0675, "mean_absolute_difference_as_percent_of_the_mean_size": 6.3, "mean_absolute_difference_in_changes_between_members_as_percent_of_their_mean_size": 7.4}, "rev-vdW-DF2 against r²SCAN+rVV10": {"on_each_member's_sign": {"agree": 16, "disagree": 0}, "on_each_pair's_order": {"agree": 113, "disagree": 0, "too_close_to_tell": 7}, "mean_difference": -0.0225, "mean_absolute_difference_as_percent_of_the_mean_size": 5.7, "mean_absolute_difference_in_changes_between_members_as_percent_of_their_mean_size": 7.8}}}, {"quantity": "its charge with the Fermi level in mid-gap", "methods_and_checks": ["Each member is one guest atom in a supercell at one k-point, corrected for the cell's size, and usually by a larger cell in r²SCAN, which in narrow gaps has four. With VASP its structures were searched for in PBEsol and relaxed in r²SCAN, with rVV10 where that is named. The hybrids HSE06 and DD-RSH-CAM, in our DFT code, start mainly from those and from each other's, and r²SCAN's levels are set against HSE06's band edges, so the three aren't independent. Spin–orbit coupling is left out. Where an element has several sites, members may be on different ones. A value that isn't settled is left out, and the members' own records have further doubts. On 104 measured levels r²SCAN was 14% of the gap off on average, which passed our mark. It missed on 3d metals on a site and in Ge. On 105 measured levels HSE06 was 13% of the gap off on average, which passed our mark. It missed on 3d metals on a site, on interstitials and in Ge. On 98 measured levels DD-RSH-CAM was 16% of the gap off on average, which passed our mark. It missed on 3d metals on a site, on interstitials, in Ge, on single acceptors, on interstitial hydrogen and on 3d metals. The tests of the method as it's run here weren't blind: the calculation, and our rules for which values count, were refined after results on those cases had been seen, though nothing was fitted to them. In earlier blind tests against measurement, all three passed our mark on hydrogen and missed it on single donors, and r²SCAN passed it on 3d metals and missed it on single acceptors. In the tallies, a charge of 0 or two equal charges count as too close to tell."], "members": [{"member": "H", "r²SCAN+rVV10": -1.0, "HSE06": -1.0, "DD-RSH-CAM": -1.0}, {"member": "B", "r²SCAN+rVV10": -2.0, "HSE06": -2.0, "DD-RSH-CAM": -1.0}, {"member": "C", "r²SCAN+rVV10": -2.0, "HSE06": -2.0, "DD-RSH-CAM": -2.0}, {"member": "N", "r²SCAN+rVV10": -1.0, "HSE06": -1.0, "DD-RSH-CAM": -1.0}, {"member": "O", "r²SCAN+rVV10": 0.0, "HSE06": 0.0, "DD-RSH-CAM": 0.0}, {"member": "F", "r²SCAN+rVV10": 1.0, "HSE06": 1.0, "DD-RSH-CAM": 1.0}, {"member": "Si", "r²SCAN+rVV10": -2.0, "HSE06": -2.0, "DD-RSH-CAM": -2.0}, {"member": "P", "r²SCAN+rVV10": -1.0, "HSE06": -1.0, "DD-RSH-CAM": -1.0}, {"member": "Cl", "r²SCAN+rVV10": 1.0, "HSE06": 1.0, "DD-RSH-CAM": 1.0}, {"member": "As", "r²SCAN+rVV10": -1.0, "HSE06": -1.0, "DD-RSH-CAM": -1.0}, {"member": "Br", "r²SCAN+rVV10": 1.0, "HSE06": 1.0, "DD-RSH-CAM": 1.0}, {"member": "Sn", "r²SCAN+rVV10": 0.0, "HSE06": 0.0, "DD-RSH-CAM": 0.0}, {"member": "Sb", "r²SCAN+rVV10": -1.0, "HSE06": -1.0, "DD-RSH-CAM": -1.0}, {"member": "Te", "r²SCAN+rVV10": 0.0, "HSE06": 0.0, "DD-RSH-CAM": 0.0}, {"member": "I", "r²SCAN+rVV10": 1.0, "HSE06": 1.0, "DD-RSH-CAM": 1.0}, {"member": "Bi", "r²SCAN+rVV10": -1.0, "HSE06": -1.0, "DD-RSH-CAM": -1.0}], "agreement": {"all methods": {"on_each_member's_sign": {"agree": 13, "disagree": 0, "too_close_to_tell": 3}, "on_each_pair's_order": {"agree": 87, "disagree": 0, "too_close_to_tell": 33}}, "HSE06 against r²SCAN+rVV10": {"on_each_member's_sign": {"agree": 13, "disagree": 0, "too_close_to_tell": 3}, "on_each_pair's_order": {"agree": 93, "disagree": 0, "too_close_to_tell": 27}, "mean_difference": 0.0, "mean_absolute_difference_as_percent_of_the_mean_size": 0.0, "mean_absolute_difference_in_changes_between_members_as_percent_of_their_mean_size": 0.0}, "DD-RSH-CAM against r²SCAN+rVV10": {"on_each_member's_sign": {"agree": 13, "disagree": 0, "too_close_to_tell": 3}, "on_each_pair's_order": {"agree": 87, "disagree": 0, "too_close_to_tell": 33}, "mean_difference": 0.0625, "mean_absolute_difference_as_percent_of_the_mean_size": 6.2, "mean_absolute_difference_in_changes_between_members_as_percent_of_their_mean_size": 10.0}}}, {"quantity": "the distance from the guest to its nearest atom at that charge, in Å", "methods_and_checks": ["It is VASP's, in the first supercell, after a search in PBEsol, and wasn't checked against measurement. Each functional relaxes from the last one's structure, and stops once it's predicted to gain under 8 meV more (16 in r²SCAN, after its first step), so distances may be a few hundredths of an Å off its own minimum, or still the last one's."], "members": [{"member": "H", "r²SCAN+rVV10": 1.61}, {"member": "B", "r²SCAN+rVV10": 2.1}, {"member": "C", "r²SCAN+rVV10": 2.03}, {"member": "N", "r²SCAN+rVV10": 1.93}, {"member": "O", "r²SCAN+rVV10": 2.0}, {"member": "F", "r²SCAN+rVV10": 1.85}, {"member": "Si", "r²SCAN+rVV10": 2.46}, {"member": "P", "r²SCAN+rVV10": 2.43}, {"member": "Cl", "r²SCAN+rVV10": 2.51}, {"member": "As", "r²SCAN+rVV10": 2.53}, {"member": "Br", "r²SCAN+rVV10": 2.65}, {"member": "Sn", "r²SCAN+rVV10": 2.69}, {"member": "Sb", "r²SCAN+rVV10": 2.69}, {"member": "Te", "r²SCAN+rVV10": 2.71}, {"member": "I", "r²SCAN+rVV10": 2.83}, {"member": "Bi", "r²SCAN+rVV10": 2.76}]}]}